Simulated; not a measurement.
{"formula": "Fe3Rh4Zn", "space_group": "R-3m", "property": "magnetocrystalline anisotropy and orbital moments", "method": {"name": "r²SCAN with spin–orbit coupling, in the projected form, by second variation, summed by tetrahedra", "program": "dft", "known_error": "On 20 ferromagnetic metals in our tests, given their measured structures and orders, it had the measured easy direction for 16 and the anisotropy constant within a factor of two for 10, but another order can reverse its sign. r²SCAN has no unique form for spins that can tilt. On 60 random magnets with small cells, in the DFT code but with smearing, older PAW data and coarser k-meshes, the spin–orbit part in its multicollinear form, which we trust less, differed from the projected form's by a median of 21%, and had the other sign for 6. In the projected form, second variation came within 10% of self-consistent runs for 56 of the 58 of those that had both."}, "notes": ["The anisotropy field is 2K/M, the magnetic hardness is √(K/μ₀M²), and the bound on the energy product is for a coercivity as large as that field.", "The anisotropy is for 0 K, and includes the dipolar energy. We haven't tested the orbital moments against measurements.", "An element's sites are numbered as they come in the structure.", "The remaining notes are on the crystal's structure and ground state.", "r²SCAN can give a metal moments that are too large, or that the real one lacks, and can choose the wrong order."], "caution": "The crystal's structure or ground state is in some doubt; see the notes after the results.", "values": {"anisotropy_constant_MJ_per_m3": 0.068, "anisotropy_energy_meV_per_magnetic_atom": 0.015, "easy_axis": "c", "direction_is_clear_of_the_k_point_error": true, "anisotropy_field_T": 0.11, "magnetic_hardness_parameter": 0.2, "bound_on_the_energy_product_kJ_per_m3": 126, "spin_magnetisation_T": 1.5, "orbital_moments_μB": {"spins along c": {"Fe1": 0.06, "Fe2": 0.061, "Rh1": 0.052, "Rh2": 0.064}, "spins along a": {"Fe1": 0.059, "Fe2": 0.062, "Rh1": 0.054, "Rh2": 0.061}}}, "structure": {"cell": {"a": 4.228, "c": 20.768}, "sites": [["Fe", "3a", 0, 0, 0], ["Fe", "6c", 0, 0, 0.2481], ["Rh", "6c", 0, 0, 0.123], ["Rh", "6c", 0, 0, 0.3729], ["Zn", "3b", 0, 0, 0.5]], "relaxed_in": "r²SCAN", "starting_structure": "a guess, made by putting other elements into another crystal's structure, and relaxing or resizing it with learned potentials"}, "ground_state": {"method": "r²SCAN", "program": "dft", "energy_above_hull_meV_per_atom": 0, "magnetic_order": "ferromagnetic"}, "notes_on_the_results": {"notes": ["Spin–orbit coupling is added to the collinear state by second variation. In r²SCAN the spin moments within atomic spheres are Fe1 3.50, Fe2 3.46, Rh1 0.89, Rh2 1.02, Zn −0.03 μB. The magnetic atoms are taken to be those of Fe1 and Fe2.", "The easy axis is c. Spins at right angles to it, along a, cost 0.0152 meV per magnetic atom more, so K = 0.068 MJ/m³, to within about 0.021 from the k-points and how they are summed.", "In meV per magnetic atom, the energy along a less that along c is made of +0.0363 from spin–orbit coupling in second variation with smearing, −0.0095 from removing the smearing and −0.0115 from the dipolar fields between the atoms (without a sample's shape). Half the change in each element's spin–orbit energy is Fe −0.0054, Rh +0.0387, Zn +0.0023. That splits what two elements cause together equally between them, and would add up to the first part if second order were exact.", "Orbital moments are means over a site's atoms, projected on orthogonalised (Löwdin) atomic orbitals, in second variation, and positive where parallel to the atom's spin.", "The dipolar part is summed over the spin density of the run without spin–orbit coupling. It leaves out each atom's field on itself, taking an atom to be all the points that lie nearest to it.", "In its projected form, r²SCAN sees the spin density only along the direction that is being tested, so a tilt of the spins away from that direction has no exchange field.", "The finest k-mesh has 3,136 points. The directions' energies are summed on it by tetrahedra, which have no smearing but converge more slowly with the k-mesh. The density, the spin and orbital moments and the elements' shares have a Gaussian smearing of 0.1 eV. The PAW data and the cutoff, of 561 eV, are the defaults of the DFT code.", "The remaining notes are on the crystal's structure and ground state.", "The ground state leaves out spin–orbit coupling, which is strong on Rh, and can change or remove the moments, and with them the order and any gap."]}, "run_times": {"this_property": ["r²SCAN single point (8 atoms, 392 k-points, spin-polarised): 23 s on 4 vCPUs (Intel Xeon).", "NumPy and SciPy, dipolar sum over the spin density: 4 s on 4 vCPUs (Intel Xeon).", "r²SCAN single point with force-theorem magnetic anisotropy, continued from the converged state, 2 runs (8 atoms, 392 k-points, spin-polarised): 65 s and 3.0 min (3,136-point k-mesh for the non-self-consistent bands) on 4 vCPUs (Intel Xeon).", "Together these used 18 vCPU-minutes."]}}